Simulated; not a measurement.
{"formula": "Fr2NaBiBr6", "space_group": "Fm-3m", "property": "band gap", "method": {"name": "HSE06, without phonons or spin–orbit coupling, but for the values that name the coupling", "program": "dft", "known_error": "In our tests on 56 compounds of Tl, Pb or Bi, HSE06 without spin–orbit coupling missed the measured gap by 0.5 eV on average, and was usually too wide."}, "notes": ["The change that spin–orbit coupling makes to the gap is from HSE06 made self-consistent with it.", "In our tests on 16 gaps under 4 eV, HSE06 with the coupling was 0.2 eV narrower than measured on average, and it can be 1 eV narrower in an ionic crystal.", "The remaining notes are on the crystal's structure and ground state.", "Nearly all the compounds of Fr from which the hull is built are copies of like elements' compounds, so a missing competing phase is likelier than usual."], "structure": {"cell": {"a": 11.373}, "sites": [["Fr", "8c", 0.25, 0.25, 0.25], ["Na", "4a", 0, 0, 0], ["Bi", "4b", 0.5, 0.5, 0.5], ["Br", "24e", 0.2505, 0, 0]], "relaxed_in": "r²SCAN+rVV10", "starting_structure": "a guess, made by putting other elements into another crystal's structure, with its cell estimated from like compounds, by learned potentials and a fit to DFT's volumes"}, "values": {"band_gap_eV": 3.86, "gap_type": "indirect", "valence_top_at": "W", "conduction_bottom_at": "L", "least_direct_gap_eV": 4.09, "least_direct_gap_at": "L", "band_gap_with_spin_orbit_eV": 3.1, "least_direct_gap_with_spin_orbit_eV": 3.39}, "ground_state": {"method": "r²SCAN+rVV10", "program": "dft", "energy_above_hull_meV_per_atom": 1, "band_gap_eV": 3.46, "band_gap_with_spin_orbit_eV": 2.7, "magnetic_order": "none"}, "run_times": {"this_property": ["HSE06 single point with band energies, 2 runs (10 atoms): 7 s (2×2×2 k-mesh, bands at 1 k-point) and 25 s (16 k-points, bands at 2 k-points) on 16 vCPUs (Intel Xeon).", "HSE06+SOC single point with band energies (10 atoms, 2×2×2 k-mesh, bands at 1 k-point): 2.9 min on 32 vCPUs (Intel Xeon).", "Together these used 1.7 vCPU-hours."]}}